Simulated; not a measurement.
{"series": "Reactions with H2 in the gas: hydrogenolysis, by its H–H, at a precursor's Cl", "what_changes": "the precursor, which may be a fragment of one or the product of its earlier exchanges, and may never have been made", "about": "These values are gathered from the members' own records, and the series may have further members that aren't given here. A pair of members is compared in the methods that have both. The methods disagree on it if two put it in opposite orders, each by more than any stated margin, and it's otherwise too close to tell if one is within that margin. Signs are counted likewise. A percentage is null where the mean size is within the margin. Agreement between methods doesn't show that they're right.", "quantities": [{"quantity": "the reaction's enthalpy at 298 K, in kJ/mol", "methods_and_checks": ["Single points in def2-TZVPD in PySCF, on ωB97X-D3(BJ) structures (or in a few cases ωB97X-V's) that the learned potential OrbMol-v2 proposed, with harmonic thermal terms. Each is one reaction of free molecules in the gas, which was listed by rule, and the pair may react faster in another way. Against measurements on small molecules, ωB97M-V missed three of our five marks. Its reaction enthalpies are off by 7 kJ/mol on average (8%) in 27 cases with no transition metal, which passed, and by 20 (24%) in 14 with one, which missed. Its 16 rates of abstraction are off threefold on average, which passed. Its 12 other rates are off twentyfold, and their changes between like cases by 106%, which missed. The worst are its only two of transition metals: Ti(NMe2)4 with NH3 is ten million times too slow, for no known reason, and Fe(CO)4 with H2, which changes spin, 20,000 times too fast. Its 20 activation energies are off by 7 kJ/mol (42%), which missed. In that order CCSD(T), which lacks that Ti case, is off by 6%, 16%, elevenfold, eightfold and 21%. Four more cases have no calculated rate. Nearly all the rates are of silanes and germanes, and none is of Mo, W, Ru, Rh or Ir, nor of an exchange between centres, a silylation, an addition to an oxo or a transfer of O."], "members": [{"member": "AlH2Cl + H2 → AlH3 + HCl", "ωB97M-V": 150.8, "PW6B95-D3(BJ)": 153.4, "PBE0-D3(BJ)": 149.6, "r²SCAN-D4": 159.1}, {"member": "AlHCl2 + H2 → AlH2Cl + HCl", "ωB97M-V": 144.5, "PW6B95-D3(BJ)": 146.8, "PBE0-D3(BJ)": 143.3, "r²SCAN-D4": 153.1}, {"member": "BHCl2 + H2 → BH2Cl + HCl", "ωB97M-V": 77.3, "PW6B95-D3(BJ)": 80.6, "PBE0-D3(BJ)": 79.3, "r²SCAN-D4": 86.2}, {"member": "GeH2Cl2 + H2 → GeH3Cl + HCl", "ωB97M-V": 57.0, "PW6B95-D3(BJ)": 60.2, "PBE0-D3(BJ)": 56.9, "r²SCAN-D4": 62.7}, {"member": "HfH2Cl2 + H2 → HfH3Cl + HCl", "ωB97M-V": 204.3, "PW6B95-D3(BJ)": 210.3, "PBE0-D3(BJ)": 206.1, "r²SCAN-D4": 216.8}, {"member": "HfH3Cl + H2 → HfH4 + HCl", "ωB97M-V": 210.1, "PW6B95-D3(BJ)": 215.5, "PBE0-D3(BJ)": 211.1, "r²SCAN-D4": 221.9}, {"member": "HfHCl3 + H2 → HfH2Cl2 + HCl", "ωB97M-V": 195.7, "PW6B95-D3(BJ)": 202.3, "PBE0-D3(BJ)": 198.4, "r²SCAN-D4": 209.2}, {"member": "InH2Cl + H2 → InH3 + HCl", "ωB97M-V": 110.8, "PW6B95-D3(BJ)": 116.9, "PBE0-D3(BJ)": 111.7, "r²SCAN-D4": 119.8}, {"member": "InHCl2 + H2 → InH2Cl + HCl", "ωB97M-V": 93.4, "PW6B95-D3(BJ)": 98.4, "PBE0-D3(BJ)": 93.5, "r²SCAN-D4": 100.7}, {"member": "MoH(O)2Cl + H2 → MoH2(O)2 + HCl", "ωB97M-V": 133.7, "PW6B95-D3(BJ)": 142.8, "PBE0-D3(BJ)": 139.3, "r²SCAN-D4": 151.3}, {"member": "MoH2(O)Cl2 + H2 → MoH3(O)Cl + HCl", "ωB97M-V": 70.1, "PW6B95-D3(BJ)": 81.4, "PBE0-D3(BJ)": 77.1, "r²SCAN-D4": 90.3}, {"member": "MoH2Cl2 + H2 → MoH3Cl + HCl (MoH2Cl2 as a triplet) (MoH3Cl as a triplet)", "ωB97M-V": 136.7, "PW6B95-D3(BJ)": 144.4, "PBE0-D3(BJ)": 138.9, "r²SCAN-D4": 147.4}, {"member": "MoH2Cl3 + H2 → MoH3Cl2 + HCl", "ωB97M-V": 84.8, "PW6B95-D3(BJ)": 94.6, "PBE0-D3(BJ)": 89.8, "r²SCAN-D4": 98.3}, {"member": "MoH3Cl + H2 → MoH4 + HCl (MoH3Cl as a triplet) (MoH4 as a triplet)", "ωB97M-V": 144.7, "PW6B95-D3(BJ)": 150.6, "PBE0-D3(BJ)": 145.1, "r²SCAN-D4": 153.8}, {"member": "MoH3Cl2 + H2 → MoH4Cl + HCl", "ωB97M-V": 139.1, "PW6B95-D3(BJ)": 147.8, "PBE0-D3(BJ)": 141.8, "r²SCAN-D4": 151.1}, {"member": "MoHCl3 + H2 → MoH2Cl2 + HCl (MoHCl3 as a triplet) (MoH2Cl2 as a triplet)", "ωB97M-V": 124.3, "PW6B95-D3(BJ)": 135.0, "PBE0-D3(BJ)": 130.5, "r²SCAN-D4": 140.6}, {"member": "MoHCl4 + H2 → MoH2Cl3 + HCl", "note": "Its own record has doubts.", "ωB97M-V": 25.6, "PW6B95-D3(BJ)": 44.4, "PBE0-D3(BJ)": 37.8, "r²SCAN-D4": 58.2}, {"member": "NbH2Cl3 + H2 → NbH3Cl2 + HCl", "ωB97M-V": 110.9, "PW6B95-D3(BJ)": 122.3, "PBE0-D3(BJ)": 117.6, "r²SCAN-D4": 131.4}, {"member": "NbH3Cl2 + H2 → NbH4Cl + HCl", "ωB97M-V": 194.9, "PW6B95-D3(BJ)": 202.2, "PBE0-D3(BJ)": 198.8, "r²SCAN-D4": 210.1}, {"member": "NbHCl4 + H2 → NbH2Cl3 + HCl", "ωB97M-V": 110.4, "PW6B95-D3(BJ)": 124.9, "PBE0-D3(BJ)": 119.8, "r²SCAN-D4": 136.0}, {"member": "NiH(tmeda)Cl + H2 → NiH2(tmeda) + HCl (tmeda is tetramethylethylenediamine, C6H16N2) (NiH(tmeda)Cl as a triplet)", "note": "Its own record has doubts.", "ωB97M-V": 135.7, "PW6B95-D3(BJ)": 139.3, "PBE0-D3(BJ)": 139.3, "r²SCAN-D4": 116.5}, {"member": "NiHCl + H2 → NiH2 + HCl (NiHCl as a triplet) (NiH2 as a triplet)", "note": "Its own record has doubts.", "ωB97M-V": 135.0, "PW6B95-D3(BJ)": 140.7, "PBE0-D3(BJ)": 136.7, "r²SCAN-D4": 140.5}, {"member": "PtHCl(CO)2 + H2 → PtH2(CO)2 + HCl", "ωB97M-V": 29.4, "PW6B95-D3(BJ)": 35.7, "PBE0-D3(BJ)": 30.0, "r²SCAN-D4": 36.9}, {"member": "RhH2Cl + H2 → RhH3 + HCl", "ωB97M-V": 24.8, "PW6B95-D3(BJ)": 29.5, "PBE0-D3(BJ)": 22.2, "r²SCAN-D4": 30.3}, {"member": "RhHCl2 + H2 → RhH2Cl + HCl (RhHCl2 as a triplet)", "note": "Its own record has doubts.", "ωB97M-V": 10.2, "PW6B95-D3(BJ)": 23.0, "PBE0-D3(BJ)": 22.7, "r²SCAN-D4": 43.4}, {"member": "RuHCl(CO)3 + H2 → RuH2(CO)3 + HCl", "ωB97M-V": 78.9, "PW6B95-D3(BJ)": 84.2, "PBE0-D3(BJ)": 76.9, "r²SCAN-D4": 84.5}, {"member": "RuHCl3 + H2 → RuH2Cl2 + HCl (RuH2Cl2 as a triplet)", "note": "Its own record has doubts.", "ωB97M-V": -12.5, "PW6B95-D3(BJ)": 0.5, "PBE0-D3(BJ)": -11.7, "r²SCAN-D4": -0.3}, {"member": "ScH2Cl + H2 → ScH3 + HCl", "ωB97M-V": 215.5, "PW6B95-D3(BJ)": 223.5, "PBE0-D3(BJ)": 219.3, "r²SCAN-D4": 230.2}, {"member": "ScHCl2 + H2 → ScH2Cl + HCl", "ωB97M-V": 210.5, "PW6B95-D3(BJ)": 219.3, "PBE0-D3(BJ)": 215.4, "r²SCAN-D4": 227.0}, {"member": "SiH2Cl2 + H2 → SiH3Cl + HCl", "ωB97M-V": 82.2, "PW6B95-D3(BJ)": 83.7, "PBE0-D3(BJ)": 80.9, "r²SCAN-D4": 87.7}, {"member": "SnH2Cl2 + H2 → SnH3Cl + HCl", "ωB97M-V": 70.2, "PW6B95-D3(BJ)": 74.8, "PBE0-D3(BJ)": 70.4, "r²SCAN-D4": 77.6}, {"member": "SnH3Cl + H2 → SnH4 + HCl", "ωB97M-V": 70.5, "PW6B95-D3(BJ)": 75.1, "PBE0-D3(BJ)": 70.2, "r²SCAN-D4": 76.6}, {"member": "SnHCl + H2 → SnH2 + HCl", "ωB97M-V": 121.2, "PW6B95-D3(BJ)": 129.5, "PBE0-D3(BJ)": 123.3, "r²SCAN-D4": 132.2}, {"member": "SnHCl3 + H2 → SnH2Cl2 + HCl", "ωB97M-V": 64.6, "PW6B95-D3(BJ)": 68.9, "PBE0-D3(BJ)": 64.7, "r²SCAN-D4": 72.2}, {"member": "TaH(CH3)3Cl + H2 → TaH2(CH3)3 + HCl", "ωB97M-V": 164.5, "PW6B95-D3(BJ)": 170.4, "PBE0-D3(BJ)": 165.4, "r²SCAN-D4": 175.1}, {"member": "TaH2Cl3 + H2 → TaH3Cl2 + HCl", "ωB97M-V": 132.2, "PW6B95-D3(BJ)": 144.9, "PBE0-D3(BJ)": 138.2, "r²SCAN-D4": 153.2}, {"member": "TaH3Cl2 + H2 → TaH4Cl + HCl", "ωB97M-V": 190.6, "PW6B95-D3(BJ)": 199.6, "PBE0-D3(BJ)": 197.0, "r²SCAN-D4": 207.4}, {"member": "TaHCl4 + H2 → TaH2Cl3 + HCl", "ωB97M-V": 129.4, "PW6B95-D3(BJ)": 137.3, "PBE0-D3(BJ)": 133.0, "r²SCAN-D4": 143.3}, {"member": "TiH(CH3)Cl2 + H2 → TiH2(CH3)Cl + HCl", "ωB97M-V": 188.2, "PW6B95-D3(BJ)": 197.9, "PBE0-D3(BJ)": 194.9, "r²SCAN-D4": 207.9}, {"member": "TiH2Cl2 + H2 → TiH3Cl + HCl", "ωB97M-V": 189.7, "PW6B95-D3(BJ)": 199.4, "PBE0-D3(BJ)": 196.4, "r²SCAN-D4": 209.9}, {"member": "TiH2CpCl + H2 → TiH3Cp + HCl (Cp is cyclopentadienyl, C5H5)", "ωB97M-V": 199.9, "PW6B95-D3(BJ)": 208.7, "PBE0-D3(BJ)": 205.8, "r²SCAN-D4": 217.9}, {"member": "TiH3Cl + H2 → TiH4 + HCl", "ωB97M-V": 197.3, "PW6B95-D3(BJ)": 206.1, "PBE0-D3(BJ)": 202.9, "r²SCAN-D4": 216.1}, {"member": "TiHCl3 + H2 → TiH2Cl2 + HCl", "ωB97M-V": 175.7, "PW6B95-D3(BJ)": 187.7, "PBE0-D3(BJ)": 185.2, "r²SCAN-D4": 200.4}, {"member": "TiHCpCl2 + H2 → TiH2CpCl + HCl (Cp is cyclopentadienyl, C5H5)", "ωB97M-V": 173.7, "PW6B95-D3(BJ)": 184.4, "PBE0-D3(BJ)": 181.1, "r²SCAN-D4": 194.0}, {"member": "WH(O)2Cl + H2 → WH2(O)2 + HCl", "ωB97M-V": 136.7, "PW6B95-D3(BJ)": 144.7, "PBE0-D3(BJ)": 140.8, "r²SCAN-D4": 152.0}, {"member": "WH(O)Cl3 + H2 → WH2(O)Cl2 + HCl", "ωB97M-V": 51.8, "PW6B95-D3(BJ)": 65.1, "PBE0-D3(BJ)": 59.8, "r²SCAN-D4": 75.5}, {"member": "WH2(O)Cl2 + H2 → WH3(O)Cl + HCl", "ωB97M-V": 85.2, "PW6B95-D3(BJ)": 95.4, "PBE0-D3(BJ)": 90.6, "r²SCAN-D4": 103.4}, {"member": "WH2Cl3 + H2 → WH3Cl2 + HCl", "note": "Its own record has doubts.", "ωB97M-V": 89.4, "PW6B95-D3(BJ)": 99.0, "PBE0-D3(BJ)": 94.0, "r²SCAN-D4": 103.6}, {"member": "WH2Cl4 + H2 → WH3Cl3 + HCl", "note": "Its own record has doubts.", "ωB97M-V": 19.5, "PW6B95-D3(BJ)": 36.8, "PBE0-D3(BJ)": 27.0, "r²SCAN-D4": 46.0}, {"member": "WH3(O)Cl + H2 → WH4(O) + HCl", "ωB97M-V": 179.4, "PW6B95-D3(BJ)": 186.6, "PBE0-D3(BJ)": 182.7, "r²SCAN-D4": 193.8}, {"member": "WH3Cl2 + H2 → WH4Cl + HCl", "note": "Its own record has doubts.", "ωB97M-V": 137.1, "PW6B95-D3(BJ)": 145.7, "PBE0-D3(BJ)": 139.9, "r²SCAN-D4": 148.3}, {"member": "WH3Cl3 + H2 → WH4Cl2 + HCl", "note": "Its own record has doubts.", "ωB97M-V": 90.9, "PW6B95-D3(BJ)": 100.8, "PBE0-D3(BJ)": 96.6, "r²SCAN-D4": 107.0}, {"member": "WHCl4 + H2 → WH2Cl3 + HCl", "note": "Its own record has doubts.", "ωB97M-V": 59.1, "PW6B95-D3(BJ)": 72.2, "PBE0-D3(BJ)": 64.9, "r²SCAN-D4": 78.1}, {"member": "WHCl5 + H2 → WH2Cl4 + HCl", "note": "Its own record has doubts.", "ωB97M-V": 13.8, "PW6B95-D3(BJ)": 28.1, "PBE0-D3(BJ)": 22.8, "r²SCAN-D4": 35.5}, {"member": "ZrH2Cl2 + H2 → ZrH3Cl + HCl", "ωB97M-V": 203.9, "PW6B95-D3(BJ)": 210.4, "PBE0-D3(BJ)": 206.5, "r²SCAN-D4": 217.3}, {"member": "ZrH3Cl + H2 → ZrH4 + HCl", "ωB97M-V": 209.4, "PW6B95-D3(BJ)": 215.5, "PBE0-D3(BJ)": 211.3, "r²SCAN-D4": 222.5}, {"member": "ZrHCl3 + H2 → ZrH2Cl2 + HCl", "ωB97M-V": 195.9, "PW6B95-D3(BJ)": 203.4, "PBE0-D3(BJ)": 199.7, "r²SCAN-D4": 210.7}], "agreement": {"margin": 4.0, "all methods": {"on_each_member's_sign": {"agree": 56, "disagree": 0, "too_close_to_tell": 1}, "on_each_pair's_order": {"agree": 1469, "disagree": 17, "too_close_to_tell": 110}}, "PW6B95-D3(BJ) against ωB97M-V": {"on_each_member's_sign": {"agree": 56, "disagree": 0, "too_close_to_tell": 1}, "on_each_pair's_order": {"agree": 1497, "disagree": 2, "too_close_to_tell": 97}, "mean_difference": 8.32, "mean_absolute_difference_as_percent_of_the_mean_size": 6.8, "mean_absolute_difference_in_changes_between_members_as_percent_of_their_mean_size": 5.8}, "PBE0-D3(BJ) against ωB97M-V": {"on_each_member's_sign": {"agree": 57, "disagree": 0}, "on_each_pair's_order": {"agree": 1495, "disagree": 1, "too_close_to_tell": 100}, "mean_difference": 3.76, "mean_absolute_difference_as_percent_of_the_mean_size": 3.3, "mean_absolute_difference_in_changes_between_members_as_percent_of_their_mean_size": 5.5}, "r²SCAN-D4 against ωB97M-V": {"on_each_member's_sign": {"agree": 56, "disagree": 0, "too_close_to_tell": 1}, "on_each_pair's_order": {"agree": 1473, "disagree": 16, "too_close_to_tell": 107}, "mean_difference": 14.1, "mean_absolute_difference_as_percent_of_the_mean_size": 12.0, "mean_absolute_difference_in_changes_between_members_as_percent_of_their_mean_size": 11.6}}}, {"quantity": "the enthalpy of the fastest path's highest saddle over the free reactants at 298 K, in kJ/mol", "methods_and_checks": ["Single points in def2-TZVPD in PySCF, on ωB97X-D3(BJ) structures (or in a few cases ωB97X-V's) that the learned potential OrbMol-v2 proposed, with harmonic thermal terms. Each is one reaction of free molecules in the gas, which was listed by rule, and the pair may react faster in another way. Against measurements on small molecules, ωB97M-V missed three of our five marks. Its reaction enthalpies are off by 7 kJ/mol on average (8%) in 27 cases with no transition metal, which passed, and by 20 (24%) in 14 with one, which missed. Its 16 rates of abstraction are off threefold on average, which passed. Its 12 other rates are off twentyfold, and their changes between like cases by 106%, which missed. The worst are its only two of transition metals: Ti(NMe2)4 with NH3 is ten million times too slow, for no known reason, and Fe(CO)4 with H2, which changes spin, 20,000 times too fast. Its 20 activation energies are off by 7 kJ/mol (42%), which missed. In that order CCSD(T), which lacks that Ti case, is off by 6%, 16%, elevenfold, eightfold and 21%. Four more cases have no calculated rate. Nearly all the rates are of silanes and germanes, and none is of Mo, W, Ru, Rh or Ir, nor of an exchange between centres, a silylation, an addition to an oxo or a transfer of O."], "members": [{"member": "AlHCl2 + H2 → AlH2Cl + HCl", "ωB97M-V": 139.2, "PW6B95-D3(BJ)": 135.3, "PBE0-D3(BJ)": 122.9, "r²SCAN-D4": 125.9}, {"member": "BHCl2 + H2 → BH2Cl + HCl", "ωB97M-V": 142.8, "PW6B95-D3(BJ)": 137.9, "PBE0-D3(BJ)": 123.0, "r²SCAN-D4": 126.7}, {"member": "GeH2Cl2 + H2 → GeH3Cl + HCl", "ωB97M-V": 206.0, "PW6B95-D3(BJ)": 199.9, "PBE0-D3(BJ)": 188.3, "r²SCAN-D4": 189.3}, {"member": "InH2Cl + H2 → InH3 + HCl", "ωB97M-V": 121.3, "PW6B95-D3(BJ)": 119.8, "PBE0-D3(BJ)": 106.2, "r²SCAN-D4": 104.5}, {"member": "InHCl2 + H2 → InH2Cl + HCl", "ωB97M-V": 126.4, "PW6B95-D3(BJ)": 124.9, "PBE0-D3(BJ)": 111.2, "r²SCAN-D4": 109.3}, {"member": "MoH2(O)Cl2 + H2 → MoH3(O)Cl + HCl", "ωB97M-V": 132.9, "PW6B95-D3(BJ)": 127.8, "PBE0-D3(BJ)": 118.1, "r²SCAN-D4": 115.4}, {"member": "MoH3Cl + H2 → MoH4 + HCl (MoH3Cl as a triplet) (MoH4 as a triplet)", "ωB97M-V": 134.7, "PW6B95-D3(BJ)": 140.9, "PBE0-D3(BJ)": 128.3, "r²SCAN-D4": 140.4}, {"member": "MoHCl3 + H2 → MoH2Cl2 + HCl (MoHCl3 as a triplet) (MoH2Cl2 as a triplet)", "ωB97M-V": 128.9, "PW6B95-D3(BJ)": 129.2, "PBE0-D3(BJ)": 115.7, "r²SCAN-D4": 119.2}, {"member": "MoHCl4 + H2 → MoH2Cl3 + HCl", "note": "Its own record has doubts.", "ωB97M-V": 93.5, "PW6B95-D3(BJ)": 96.1, "PBE0-D3(BJ)": 84.6, "r²SCAN-D4": 85.3}, {"member": "NbH2Cl3 + H2 → NbH3Cl2 + HCl", "ωB97M-V": 116.0, "PW6B95-D3(BJ)": 119.6, "PBE0-D3(BJ)": 109.7, "r²SCAN-D4": 115.5}, {"member": "NbHCl4 + H2 → NbH2Cl3 + HCl", "ωB97M-V": 123.5, "PW6B95-D3(BJ)": 127.7, "PBE0-D3(BJ)": 116.3, "r²SCAN-D4": 122.8}, {"member": "PtHCl(CO)2 + H2 → PtH2(CO)2 + HCl", "ωB97M-V": 126.8, "PW6B95-D3(BJ)": 127.3, "PBE0-D3(BJ)": 113.9, "r²SCAN-D4": 113.5}, {"member": "SiH2Cl2 + H2 → SiH3Cl + HCl", "ωB97M-V": 218.5, "PW6B95-D3(BJ)": 211.1, "PBE0-D3(BJ)": 198.7, "r²SCAN-D4": 202.0}, {"member": "SnH2Cl2 + H2 → SnH3Cl + HCl", "ωB97M-V": 175.6, "PW6B95-D3(BJ)": 170.1, "PBE0-D3(BJ)": 157.5, "r²SCAN-D4": 156.2}, {"member": "SnH3Cl + H2 → SnH4 + HCl", "ωB97M-V": 191.6, "PW6B95-D3(BJ)": 186.4, "PBE0-D3(BJ)": 174.8, "r²SCAN-D4": 174.3}, {"member": "SnHCl + H2 → SnH2 + HCl", "ωB97M-V": 109.0, "PW6B95-D3(BJ)": 107.2, "PBE0-D3(BJ)": 92.7, "r²SCAN-D4": 92.1}, {"member": "SnHCl3 + H2 → SnH2Cl2 + HCl", "ωB97M-V": 187.8, "PW6B95-D3(BJ)": 182.2, "PBE0-D3(BJ)": 169.3, "r²SCAN-D4": 167.5}, {"member": "TaH2Cl3 + H2 → TaH3Cl2 + HCl", "ωB97M-V": 124.7, "PW6B95-D3(BJ)": 133.6, "PBE0-D3(BJ)": 125.5, "r²SCAN-D4": 137.0}, {"member": "TaHCl4 + H2 → TaH2Cl3 + HCl", "ωB97M-V": 132.6, "PW6B95-D3(BJ)": 136.9, "PBE0-D3(BJ)": 126.6, "r²SCAN-D4": 133.3}, {"member": "TiHCpCl2 + H2 → TiH2CpCl + HCl (Cp is cyclopentadienyl, C5H5)", "ωB97M-V": 161.9, "PW6B95-D3(BJ)": 169.5, "PBE0-D3(BJ)": 162.9, "r²SCAN-D4": 176.0}, {"member": "WH(O)2Cl + H2 → WH2(O)2 + HCl", "ωB97M-V": 133.2, "PW6B95-D3(BJ)": 134.4, "PBE0-D3(BJ)": 120.6, "r²SCAN-D4": 125.8}, {"member": "WH(O)Cl3 + H2 → WH2(O)Cl2 + HCl", "ωB97M-V": 113.9, "PW6B95-D3(BJ)": 113.4, "PBE0-D3(BJ)": 103.2, "r²SCAN-D4": 107.7}, {"member": "WH2(O)Cl2 + H2 → WH3(O)Cl + HCl", "ωB97M-V": 109.3, "PW6B95-D3(BJ)": 111.0, "PBE0-D3(BJ)": 95.5, "r²SCAN-D4": 101.3}, {"member": "WH2Cl3 + H2 → WH3Cl2 + HCl", "note": "Its own record has doubts.", "ωB97M-V": 95.3, "PW6B95-D3(BJ)": 95.8, "PBE0-D3(BJ)": 84.1, "r²SCAN-D4": 86.7}, {"member": "WH3Cl2 + H2 → WH4Cl + HCl", "note": "Its own record has doubts.", "ωB97M-V": 126.0, "PW6B95-D3(BJ)": 125.8, "PBE0-D3(BJ)": 112.1, "r²SCAN-D4": 116.3}, {"member": "WH3Cl3 + H2 → WH4Cl2 + HCl", "note": "Its own record has doubts.", "ωB97M-V": 125.3, "PW6B95-D3(BJ)": 126.5, "PBE0-D3(BJ)": 116.6, "r²SCAN-D4": 117.2}, {"member": "WHCl4 + H2 → WH2Cl3 + HCl", "note": "Its own record has doubts.", "ωB97M-V": 88.2, "PW6B95-D3(BJ)": 91.2, "PBE0-D3(BJ)": 78.1, "r²SCAN-D4": 79.2}, {"member": "WHCl5 + H2 → WH2Cl4 + HCl", "note": "Its own record has doubts.", "ωB97M-V": 86.6, "PW6B95-D3(BJ)": 89.8, "PBE0-D3(BJ)": 77.1, "r²SCAN-D4": 79.3}], "agreement": {"margin": 4.0, "all methods": {"on_each_member's_sign": {"agree": 28, "disagree": 0}, "on_each_pair's_order": {"agree": 305, "disagree": 14, "too_close_to_tell": 59}}, "PW6B95-D3(BJ) against ωB97M-V": {"on_each_member's_sign": {"agree": 28, "disagree": 0}, "on_each_pair's_order": {"agree": 322, "disagree": 3, "too_close_to_tell": 53}, "mean_difference": -0.00714, "mean_absolute_difference_as_percent_of_the_mean_size": 2.6, "mean_absolute_difference_in_changes_between_members_as_percent_of_their_mean_size": 13.7}, "PBE0-D3(BJ) against ωB97M-V": {"on_each_member's_sign": {"agree": 28, "disagree": 0}, "on_each_pair's_order": {"agree": 320, "disagree": 6, "too_close_to_tell": 52}, "mean_difference": -12.1, "mean_absolute_difference_as_percent_of_the_mean_size": 9.1, "mean_absolute_difference_in_changes_between_members_as_percent_of_their_mean_size": 16.9}, "r²SCAN-D4 against ωB97M-V": {"on_each_member's_sign": {"agree": 28, "disagree": 0}, "on_each_pair's_order": {"agree": 308, "disagree": 14, "too_close_to_tell": 56}, "mean_difference": -8.99, "mean_absolute_difference_as_percent_of_the_mean_size": 8.4, "mean_absolute_difference_in_changes_between_members_as_percent_of_their_mean_size": 26.9}}}]}